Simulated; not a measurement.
{"material": "P6₃/mmc Nb₂AlC(0001) on Fdd2 Sr₃P₄(100)", "family": "metals on semiconductors and insulators", "design": {"substrate": "Sr3P4", "film": "Nb2AlC", "fit": 1}, "method": "One abrupt interface between two stoichiometric slabs in vacuum, at 0 K, with the film strained to the substrate. Indices are on the axes of each space group's standard setting. Each crystal was relaxed beforehand in r²SCAN+rVV10 in VASP. The learned potential PET-MAD ranked its faces and endings, and with D3 chose the arrangement, and but for magnetic metals and some other magnets set the film's thinning and inner displacements and each slab's far face, which DFT holds as they are. r²SCAN+rVV10 in our DFT code (PAW, 480 eV, dipole correction) relaxed up to 6 Å on each side of the interface, and the same atoms of each slab alone, for up to three pairs of endings. The values are those of the pair with the highest work of separation less the cost of its two cuts, which is the potential's less what the bare slabs gain in DFT. Band edges are those of the unstrained bulk crystals in HSE06, plus any spin–orbit shift from r²SCAN in VASP, lined up by the atoms' potentials in each slab's middle, and followed to the interface along any field there.", "check_against_measurements": {"summary": "The barriers were compared with published measurements on 249 pairs, whatever face was measured and with a pair's two barriers related by its measured gap, and were 0.45 eV off for electrons and 0.53 for holes (root mean square), with the largest misses on wide gaps. Their differences between two substrates under one metal beat predicting none, though for electrons only narrowly without the gaps of over 5 eV, but those between two metals on one substrate didn't: they were 0.44 eV off against 0.38, though 70% of those measured at 0.2 eV or more had the right sign. The works were compared with those of 62 pairs, mostly from liquid drops on ceramics or glass and then raised by 28% (the median by which the solid metals' calculated surface energies exceed their liquids' measured surface tensions), and were 0.76 J/m² too high on average, most of all on nitrides, SiC and diamond, and their differences were worse than predicting none (1.04 against 0.54 J/m²). The dipole is unchecked. Where two metals' barriers were calculated to differ by 0.65 eV or more, the measured difference was typically a third of that, so a ranking of metals is the calculation's, and may not hold in real contacts. The 25 electron barriers that were calculated at 0.6 eV or less, with 1.5 eV or more for holes, were 0.5 eV too low on average. About a fifth of the library was added after this comparison: most of its magnets, ordered alloys and semimetals, every crystal of over 24 atoms, and those with Pr, Nd or a noble gas. Eleven electron barriers with those metals, seven of them Cr's, were then 0.77 eV off, or 0.43 without Cr on BN, which was 2.2 eV too low. Three more were stopped unfinished.", "properties": {"electron barrier": {"bar": "missed, with an error in a change of substrate of 0.63 eV, against a bar of 0.40 and 1.31 for predicting no change", "least_change_taken_as_resolved": "0.65 eV"}, "hole barrier": {"bar": "missed, with an error in a change of substrate of 0.80 eV, against a bar of 0.40 and 1.71 for predicting no change", "least_change_taken_as_resolved": "0.8 eV"}}, "failed": {"a barrier's change between two metals on one substrate": "an error of 0.44 eV, against a bar of 0.40 and 0.38 for predicting no change", "work of separation": "an error in a change of 1.04 J/m², against a bar of 0.45 and 0.54 for predicting no change"}}, "known_limit": "Against measurements of liquid metals on crystals with a gap, this method's works of separation did worse than predicting no change. They are those of ideal, clean faces, and can be many times the measured ones, above all on diamond, SiC and nitrides. Our DFT code often warns that a k-mesh, which is shifted off Γ, lacks the crystal's symmetry. For 107 bulk crystals with that warning, the HSE06 gaps were within 0.1 eV of VASP's. Its effect on the slabs is untested.", "warnings": ["Nothing tests how far the two crystals would react in time, or whether this interface could be grown. Other faces, endings or oxygen contents can give very different values."], "caution": "Some of these results are doubtful; see the notes after them.", "substrate": {"formula": "Sr3P4", "space_group": "Fdd2", "lattice_lengths_A": [14.271, 17.356, 5.837], "face": "(100)", "cells_in_the_ending": 1, "outer_planes_before_relaxing": "P, P at 1.1 Å, Sr₃ at 2.3 Å (the cut goes through a plane of P₂, and leaves it partly filled, with P)", "on_the_relaxed_bare_face": "each element's outermost atom lies at a depth of 0.0 Å for P and 0.8 Å for Sr", "hse06_gap_eV": 1.5, "r2scan_rvv10_gap_without_spin_orbit_coupling_eV": 1.08, "spin_orbit_coupling_included": true, "bare_ionisation_energy_eV": 4.83, "bare_electron_affinity_eV": 3.33}, "film": {"formula": "Nb2AlC", "space_group": "P6_3/mmc", "lattice_lengths_A": [3.097, 3.097, 13.922], "face": "(0001)", "cells_in_the_ending": 1, "outer_planes_before_relaxing": "Nb, C at 1.3 Å, Nb at 2.5 Å", "on_the_relaxed_bare_face": "each element's outermost atom lies at a depth of 0.0 Å for Nb, 1.2 Å for C and 4.7 Å for Al", "note": "The lattice lengths are the unstrained crystal's, and the bare levels the strained film's.", "bare_work_function_eV": 4.78}, "fit": "12 cells of Nb₂AlC(0001) on 2 of Sr₃P₄(100), with [11-20] along [011], in 101.3 Å² and 194 atoms; the film is strained by +4.8% and −3.0% in the plane and −0.7% along its normal", "values": {"electron_barrier_eV": 0.51, "hole_barrier_eV": 0.99, "work_of_separation_J_per_m2": 2.69, "shortest_distance_across_A": 2.42, "interface_dipole_eV": 0.94}, "standard_errors": {}, "definitions": {"electron_barrier_eV": "The substrate's conduction edge less the Fermi level.", "hole_barrier_eV": "The Fermi level less the substrate's valence edge.", "work_of_separation_J_per_m2": "The energy to part the interface into two relaxed slabs, with the film still strained.", "shortest_distance_across_A": "The shortest distance between an atom of the substrate and one of the film.", "interface_dipole_eV": "How far joining raises the film's levels against the substrate's, from where a common vacuum level puts them."}, "search": ["the learned potential PET-MAD, with D3's dispersion, relaxed 32 placings of 2 pairs of endings, and has a work of separation of 2.75 J/m² for this one", "Sr₃P₄ ends, before relaxing and in one cell of its face, in P, P at 1.1 Å, Sr₃ at 2.3 Å (the cut goes through a plane of P₂, and leaves it partly filled, with P)", "Nb₂AlC ends, before relaxing and in one cell of its face, in Nb, C at 1.3 Å, Nb at 2.5 Å"], "other_endings": ["in the same DFT with Nb₂AlC ending in Al, Nb at 2.2 Å, which ranks 0.96 J/m² behind: electron barrier 0.28 eV, hole barrier 1.22 eV, dipole +0.63 eV and work of separation 1.76 J/m², with a bare work function of 4.25 eV for Nb₂AlC and Al–P nearest across (its joined cell's furthest atom, of P, moved 3.10 Å; less sure, for charge in r²SCAN's own bands, states deep in a bare slab's gap, a rearranged joined cell, a rearranged bare slab and the start of a reaction or of mixing)"], "bonding": "shortest distance across 2.42 Å (Nb–P, the film's atom first); contacts within 1.17 times their covalent radii and 0.7 Å of both atoms' shortest: Nb–P 11.8 per nm² at 2.42–2.70 Å, Nb–Sr 1.0 per nm² at 3.89 Å", "structure": {"cell_A": [[-2.919, 8.678, 0.0], [-11.674, 0.0, 0.0], [0.0, 0.0, 51.84]], "symbols": "P P Sr Sr Sr P P P P Sr Sr Sr P P P P Sr Sr Sr P P P P Sr Sr Sr P P P P Sr Sr Sr P P P P Sr Sr Sr P P P P Sr Sr Sr P P P P Sr Sr Sr P P P P Sr Sr Sr P P P P Sr Sr Sr P P P P Sr Sr Sr P P P P Sr Sr Sr P P P P Sr Sr Sr P P P P Sr Sr Sr P P Al Nb C Nb Al Nb C Nb Al Nb C Nb Al Nb C Nb Al Nb C Nb Al Nb C Nb Al Nb C Nb Al Nb C Nb Al Nb C Nb Al Nb C Nb Al Nb C Nb Al Nb C Nb Al Nb C Nb Al Nb C Nb Al Nb C Nb Al Nb C Nb Al Nb C Nb Al Nb C Nb Al Nb C Nb Al Nb C Nb Al Nb C Nb Al Nb C Nb Al Nb C Nb Al Nb C Nb", "substrate_atoms": 98, "positions_from_the_learned_potential_A": [[-3.23, 7.12, 6.71], [-6.33, 0.24, 7.85], [-12.05, 2.86, 8.93], [-6.32, 8.12, 7.99], [-3.22, 6.0, 9.33], [-11.49, 0.19, 10.1], [-11.88, 5.67, 10.08], [-3.96, 1.6, 10.51], [-1.54, 4.36, 11.28], [-1.46, 1.4, 12.33], [-10.26, 4.29, 12.39], [-13.07, 7.36, 12.4], [-1.47, 4.32, 13.51], [-10.27, 7.34, 13.67], [-11.73, 3.0, 14.62], [-11.68, 8.66, 14.78], [-2.91, 2.92, 15.9], [-0.02, 0.0, 15.93], [-11.67, 5.76, 15.96], [-2.93, 0.02, 17.08], [-2.97, 5.68, 17.24], [-1.51, 1.34, 18.19], [-10.22, 4.36, 18.35], [-4.37, 1.42, 19.47], [-1.48, 4.34, 19.5], [-10.21, 7.26, 19.53], [-10.22, 4.32, 20.65], [-13.19, 7.34, 20.81], [-2.97, 3.0, 21.76], [-8.76, 8.66, 21.92], [-11.67, 2.92, 23.03], [-2.94, 0.0, 23.07], [-2.91, 5.76, 23.1], [-0.01, 0.02, 24.22], [-11.73, 5.68, 24.38], [-4.43, 1.34, 25.33], [-1.47, 4.36, 25.48], [-1.42, 1.37, 26.65], [-10.21, 4.34, 26.61], [-13.13, 7.25, 26.65], [-1.46, 4.27, 27.82], [-10.16, 7.28, 27.89], [-11.67, 2.97, 28.83], [-11.62, 8.65, 28.79], [-2.98, 2.77, 30.27], [-11.53, 0.19, 30.38], [-11.57, 5.91, 30.19], [-5.79, 8.5, 31.6], [-12.18, 3.53, 31.88], [-9.07, 7.12, 6.71], [-0.49, 0.24, 7.85], [-6.22, 2.86, 8.93], [-12.16, 8.12, 7.99], [-9.05, 6.0, 9.33], [-5.65, 0.19, 10.1], [-6.04, 5.67, 10.08], [-9.79, 1.6, 10.51], [-7.37, 4.36, 11.28], [-7.29, 1.4, 12.33], [-4.42, 4.29, 12.39], [-7.23, 7.36, 12.4], [-7.31, 4.32, 13.51], [-4.43, 7.34, 13.67], [-5.89, 3.0, 14.62], [-5.85, 8.66, 14.78], [-8.75, 2.92, 15.9], [-5.86, 0.0, 15.93], [-5.83, 5.76, 15.96], [-8.76, 0.02, 17.08], [-8.81, 5.68, 17.24], [-7.35, 1.34, 18.19], [-4.39, 4.36, 18.35], [-10.21, 1.42, 19.47], [-7.32, 4.34, 19.5], [-4.37, 7.26, 19.53], [-4.39, 4.32, 20.65], [-7.35, 7.34, 20.81], [-8.81, 3.0, 21.76], [-2.93, 8.66, 21.92], [-5.83, 2.92, 23.03], [-8.78, 0.0, 23.07], [-8.75, 5.76, 23.1], [-5.85, 0.02, 24.22], [-5.89, 5.68, 24.38], [-10.27, 1.34, 25.33], [-7.31, 4.36, 25.48], [-7.29, 1.41, 26.54], [-4.38, 4.33, 26.62], [-7.23, 7.25, 26.71], [-7.29, 4.3, 27.77], [-4.28, 7.23, 28.26], [-5.87, 2.97, 28.79], [-5.77, 8.52, 29.22], [-8.63, 2.71, 30.19], [-5.77, 0.02, 30.16], [-5.84, 5.56, 30.39], [-11.14, 8.56, 31.79], [-5.76, 2.47, 31.75], [-8.98, 2.97, 45.13], [-7.59, 1.79, 42.92], [-7.18, 3.5, 41.7], [-8.96, 3.03, 40.46], [-7.57, 1.85, 38.24], [-8.94, 3.01, 36.0], [-7.19, 3.51, 34.73], [-7.56, 1.76, 33.48], [-12.14, 3.69, 45.13], [-10.76, 2.52, 42.92], [-10.34, 4.22, 41.7], [-12.12, 3.75, 40.46], [-10.74, 2.57, 38.24], [-12.11, 3.75, 36.04], [-10.3, 4.21, 34.76], [-10.77, 2.5, 33.6], [-3.62, 4.41, 45.13], [-2.24, 3.24, 42.92], [-1.83, 4.94, 41.7], [-3.61, 4.48, 40.46], [-2.22, 3.29, 38.24], [-3.63, 4.47, 36.03], [-1.86, 4.95, 34.79], [-2.21, 3.24, 33.66], [-6.79, 5.14, 45.13], [-5.4, 3.96, 42.92], [-4.99, 5.67, 41.7], [-6.77, 5.2, 40.46], [-5.38, 4.02, 38.24], [-6.77, 5.2, 36.01], [-4.99, 5.71, 34.79], [-5.38, 3.99, 33.58], [-8.0, 0.08, 45.13], [-9.54, 7.58, 42.92], [-6.21, 0.6, 41.7], [-7.99, 0.14, 40.46], [-9.52, 7.63, 38.24], [-7.98, 0.14, 36.01], [-6.2, 0.6, 34.7], [-9.62, 7.53, 33.55], [-11.16, 0.8, 45.13], [-12.7, 8.3, 42.92], [-9.37, 1.33, 41.7], [-11.15, 0.86, 40.46], [-12.68, 8.36, 38.24], [-11.15, 0.85, 36.03], [-9.35, 1.3, 34.78], [-12.73, 8.28, 33.59], [-2.65, 1.52, 45.13], [-1.27, 0.35, 42.92], [-0.86, 2.05, 41.7], [-2.64, 1.58, 40.46], [-1.25, 0.4, 38.24], [-2.66, 1.58, 36.03], [-0.86, 2.03, 34.8], [-1.3, 0.32, 33.54], [-5.81, 2.25, 45.13], [-4.43, 1.07, 42.92], [-4.02, 2.77, 41.7], [-5.8, 2.31, 40.46], [-4.41, 1.13, 38.24], [-5.82, 2.3, 36.0], [-4.06, 2.76, 34.78], [-4.39, 1.08, 33.46], [-9.95, 5.86, 45.13], [-8.57, 4.69, 42.92], [-8.16, 6.39, 41.7], [-9.94, 5.92, 40.46], [-8.55, 4.74, 38.24], [-9.93, 5.92, 36.02], [-8.15, 6.38, 34.76], [-8.53, 4.72, 33.56], [-13.11, 6.58, 45.13], [-11.73, 5.41, 42.92], [-11.32, 7.11, 41.7], [-13.1, 6.65, 40.46], [-11.71, 5.46, 38.24], [-13.09, 6.64, 36.03], [-11.33, 7.11, 34.79], [-11.74, 5.34, 33.61], [-4.6, 7.31, 45.13], [-3.22, 6.13, 42.92], [-2.8, 7.83, 41.7], [-4.58, 7.37, 40.46], [-3.2, 6.19, 38.24], [-4.6, 7.38, 36.04], [-2.85, 7.81, 34.82], [-3.23, 6.15, 33.59], [-7.76, 8.03, 45.13], [-6.38, 6.85, 42.92], [-5.97, 8.56, 41.7], [-7.75, 8.09, 40.46], [-6.36, 6.91, 38.24], [-7.76, 8.1, 35.97], [-5.96, 8.55, 34.8], [-6.38, 6.88, 33.51]], "relaxed_positions_A": [[-3.23, 7.12, 6.71], [-6.33, 0.24, 7.85], [-12.05, 2.86, 8.93], [-6.32, 8.12, 7.99], [-3.22, 6.0, 9.33], [-11.49, 0.19, 10.1], [-11.88, 5.67, 10.08], [-3.96, 1.6, 10.51], [-1.54, 4.36, 11.28], [-1.46, 1.4, 12.33], [-10.26, 4.29, 12.39], [-13.07, 7.36, 12.4], [-1.47, 4.32, 13.51], [-10.27, 7.34, 13.67], [-11.73, 3.0, 14.62], [-11.68, 8.66, 14.78], [-2.91, 2.92, 15.9], [-0.02, 0.0, 15.93], [-11.67, 5.76, 15.96], [-2.93, 0.02, 17.08], [-2.97, 5.68, 17.24], [-1.51, 1.34, 18.19], [-10.22, 4.36, 18.35], [-4.37, 1.42, 19.47], [-1.48, 4.34, 19.5], [-10.21, 7.26, 19.53], [-10.22, 4.32, 20.65], [-13.19, 7.34, 20.81], [-2.97, 3.0, 21.76], [-8.76, 8.66, 21.92], [-11.67, 2.92, 23.03], [-2.94, 0.0, 23.07], [-2.91, 5.76, 23.1], [-0.01, 0.02, 24.22], [-11.73, 5.68, 24.38], [-4.43, 1.34, 25.33], [-1.47, 4.36, 25.48], [-1.42, 1.37, 26.66], [-10.22, 4.34, 26.62], [-13.12, 7.25, 26.67], [-1.47, 4.27, 27.83], [-10.19, 7.29, 27.91], [-11.67, 2.99, 28.84], [-11.64, 8.65, 28.88], [-3.01, 2.76, 30.27], [-11.56, 0.18, 30.35], [-11.63, 5.88, 30.16], [-5.79, 8.52, 31.64], [-12.21, 3.48, 31.87], [-9.07, 7.12, 6.71], [-0.49, 0.24, 7.85], [-6.22, 2.86, 8.93], [-12.16, 8.12, 7.99], [-9.05, 6.0, 9.33], [-5.65, 0.19, 10.1], [-6.04, 5.67, 10.08], [-9.79, 1.6, 10.51], [-7.37, 4.36, 11.28], [-7.29, 1.4, 12.33], [-4.42, 4.29, 12.39], [-7.23, 7.36, 12.4], [-7.31, 4.32, 13.51], [-4.43, 7.34, 13.67], [-5.89, 3.0, 14.62], [-5.85, 8.66, 14.78], [-8.75, 2.92, 15.9], [-5.86, 0.0, 15.93], [-5.83, 5.76, 15.96], [-8.76, 0.02, 17.08], [-8.81, 5.68, 17.24], [-7.35, 1.34, 18.19], [-4.39, 4.36, 18.35], [-10.21, 1.42, 19.47], [-7.32, 4.34, 19.5], [-4.37, 7.26, 19.53], [-4.39, 4.32, 20.65], [-7.35, 7.34, 20.81], [-8.81, 3.0, 21.76], [-2.93, 8.66, 21.92], [-5.83, 2.92, 23.03], [-8.78, 0.0, 23.07], [-8.75, 5.76, 23.1], [-5.85, 0.02, 24.22], [-5.89, 5.68, 24.38], [-10.27, 1.34, 25.33], [-7.31, 4.36, 25.48], [-7.29, 1.41, 26.59], [-4.4, 4.32, 26.63], [-7.22, 7.25, 26.71], [-7.3, 4.31, 27.78], [-4.3, 7.25, 28.17], [-5.91, 2.98, 28.86], [-5.78, 8.51, 29.22], [-8.67, 2.76, 30.23], [-5.75, -0.05, 30.21], [-5.78, 5.6, 30.36], [-11.14, 8.55, 31.78], [-5.78, 2.46, 31.75], [-8.96, 2.99, 45.16], [-7.58, 1.82, 42.96], [-7.17, 3.52, 41.73], [-8.95, 3.05, 40.49], [-7.56, 1.87, 38.27], [-8.94, 3.0, 36.02], [-7.17, 3.49, 34.75], [-7.56, 1.75, 33.49], [-12.12, 3.72, 45.16], [-10.74, 2.54, 42.96], [-10.33, 4.24, 41.73], [-12.11, 3.78, 40.49], [-10.72, 2.6, 38.27], [-12.11, 3.74, 36.06], [-10.32, 4.2, 34.79], [-10.74, 2.5, 33.62], [-3.61, 4.44, 45.16], [-2.23, 3.26, 42.96], [-1.82, 4.97, 41.73], [-3.6, 4.5, 40.49], [-2.21, 3.32, 38.27], [-3.63, 4.46, 36.06], [-1.84, 4.94, 34.83], [-2.22, 3.23, 33.68], [-6.77, 5.16, 45.16], [-5.39, 3.99, 42.96], [-4.98, 5.69, 41.73], [-6.76, 5.22, 40.49], [-5.37, 4.04, 38.27], [-6.77, 5.19, 36.03], [-4.99, 5.7, 34.81], [-5.37, 3.97, 33.59], [-7.99, 0.1, 45.16], [-9.53, 7.6, 42.96], [-6.2, 0.63, 41.73], [-7.98, 0.16, 40.49], [-9.51, 7.66, 38.27], [-7.98, 0.14, 36.03], [-6.21, 0.58, 34.73], [-9.6, 7.53, 33.57], [-11.15, 0.82, 45.16], [-12.69, 8.32, 42.96], [-9.36, 1.35, 41.73], [-11.14, 0.88, 40.49], [-12.67, 8.38, 38.27], [-11.16, 0.84, 36.04], [-9.35, 1.28, 34.8], [-12.73, 8.27, 33.59], [-2.64, 1.55, 45.16], [-1.26, 0.37, 42.96], [-0.85, 2.07, 41.73], [-2.63, 1.61, 40.49], [-1.24, 0.43, 38.27], [-2.66, 1.57, 36.04], [-0.86, 2.02, 34.81], [-1.29, 0.3, 33.56], [-5.8, 2.27, 45.16], [-4.42, 1.09, 42.96], [-4.01, 2.8, 41.73], [-5.79, 2.33, 40.49], [-4.4, 1.15, 38.27], [-5.82, 2.29, 36.01], [-4.07, 2.75, 34.81], [-4.38, 1.08, 33.5], [-9.93, 5.88, 45.16], [-8.55, 4.71, 42.96], [-8.14, 6.41, 41.73], [-9.92, 5.95, 40.49], [-8.53, 4.76, 38.27], [-9.93, 5.9, 36.04], [-8.15, 6.37, 34.79], [-8.55, 4.7, 33.61], [-13.1, 6.61, 45.16], [-11.71, 5.43, 42.96], [-11.3, 7.14, 41.73], [-13.08, 6.67, 40.49], [-11.69, 5.49, 38.27], [-13.1, 6.64, 36.05], [-11.32, 7.12, 34.82], [-11.73, 5.34, 33.64], [-4.58, 7.33, 45.16], [-3.2, 6.16, 42.96], [-2.79, 7.86, 41.73], [-4.57, 7.39, 40.49], [-3.18, 6.21, 38.27], [-4.6, 7.36, 36.07], [-2.85, 7.82, 34.83], [-3.21, 6.13, 33.63], [-7.75, 8.05, 45.16], [-6.36, 6.88, 42.96], [-5.95, 8.58, 41.73], [-7.73, 8.12, 40.49], [-6.34, 6.93, 38.27], [-7.77, 8.09, 36.0], [-5.96, 8.54, 34.82], [-6.38, 6.86, 33.56]], "largest_force_eV_per_A": 0.079}, "notes_on_the_results": {"warnings": ["The slab of Sr₃P₄ carries a field, by which its levels are put 0.24 eV higher at the interface than in its middle. The values are less sure for that.", "Alone, the slab of Sr₃P₄ has states deep in its gap, as a face that isn't fully reconstructed does. Its bare levels, the dipole and the work may therefore be far from a real surface's, and so may the line-up where the crystals hardly bond.", "The joined cell has rearranged, moving an atom of P in Sr₃P₄ by 2.4 Å, and another search could end elsewhere.", "The crystals have begun to react or mix, and the values include that. These atoms have lost at least half of their shortest bonds to their own crystal, and are bonded to the other: 3 P of Sr₃P₄ (from P to Nb).", "Alone, the slab of Sr₃P₄ has rearranged, moving an atom of P by 2.7 Å. Its bare levels are that slab's, and the work is measured against it."]}, "run_times": ["structure search with the learned potential PET-MAD and D3 (194 atoms): 257 s on 16 vCPUs (Intel Xeon).", "r²SCAN+rVV10 potentials and edges of a bulk crystal in our DFT code (14 atoms): 8 s on 16 vCPUs (AMD EPYC).", "HSE06 band edges of a bulk crystal in our DFT code (14 atoms): 17 s on 16 vCPUs (AMD EPYC).", "r²SCAN+rVV10 relaxation of a slab in our DFT code, 5 runs (96 to 194 atoms): 52 to 676 s each on 16 vCPUs (AMD EPYC, Intel Xeon).", "r²SCAN+rVV10 single point of a slab in our DFT code, 2 runs (194 atoms): 202 to 308 s each on 60 vCPUs (Intel Xeon).", "r²SCAN+rVV10 single point of a slab in our DFT code, 3 runs (96 to 98 atoms): 24 to 158 s each on 16 vCPUs (AMD EPYC)."]}